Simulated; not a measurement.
{"formula": "Ca2Au3Si", "space_group": "Cm", "property": "plasma frequency and Fermi velocity", "method": {"name": "r²SCAN", "program": "The DFT code and BoltzTraP2 26.3.1", "known_error": "In our tests on 28 metals, its plasma frequencies missed the measured ones by 13% in the median and were mostly too high, most of all in the magnets Fe and FeSn, at 1.7 and 2.6 times the measured."}, "notes": ["BoltzTraP2 interpolated the bands from 3271 irreducible k-points. The sums over the Fermi surface are at 300 K, without spin–orbit coupling. The plasma frequency is Drude's, unscreened. All electrons are taken to have one mean free path λ, which isn't calculated. Correlations that make electrons heavier are left out."], "caution": "The crystal's structure or ground state is in some doubt; see the notes after the results.", "structure": {"cell": {"a": 10.624, "b": 4.505, "c": 7.269, "beta": 132.93}, "sites": [["Ca", "2a", 0, 0, 0], ["Ca", "2a", 0.0984, 0, 0.581], ["Au", "2a", 0.3619, 0, 0.1546], ["Au", "2a", 0.424, 0, 0.6424], ["Au", "2a", 0.7145, 0, 0.386], ["Si", "2a", 0.7291, 0, 0.0433]], "relaxed_in": "r²SCAN", "starting_structure": "a guess, made by putting other elements into another crystal's structure, and relaxing or resizing it with learned potentials"}, "values": {"plasma_frequency_eV": 3.59, "rms_fermi_velocity_1e5_m_per_s": 5.29, "resistivity_times_mean_free_path_1e-16_ohm_m2": 22.0, "lowest_plasma_frequency_eV": 3.14, "highest_plasma_frequency_eV": 3.92, "resistivity_times_mean_free_path_along_best_axis_1e-16_ohm_m2": 19.1, "resistivity_times_mean_free_path_along_worst_axis_1e-16_ohm_m2": 23.9}, "ground_state": {"method": "r²SCAN", "program": "dft", "energy_above_hull_meV_per_atom": 0, "magnetic_order": "none"}, "notes_on_the_results": {"notes": ["The plasma frequency is 3.92 eV at 13° from the normal to the bc plane, 3.68 along b and 3.14 at 13° from c, with a root mean square of 3.59. On their own k-mesh, these sums have 0.37 states per eV and atom at the Fermi level.", "The resistivity times λ is 19.1 × 10⁻¹⁶ Ω m² at 17° from the normal to the bc plane, 23.5 at 17° from c and 23.9 along b, with a harmonic mean of 22.0.", "The remaining notes are on the crystal's structure and ground state.", "Learned potentials relaxed some other structures of this formula and put them higher, and DFT didn't calculate them, so one may still be lower."]}, "run_times": {"this_property": ["r²SCAN single point with band energies (6 atoms, 360 k-points, bands at 163 k-points): 34 s on 4 vCPUs (AMD EPYC).", "r²SCAN single point with band energies, 7 runs (6 atoms, 360 k-points): from 17 s (bands at 320 k-points) to 42 s (bands at 1,635 k-points) on 16 vCPUs (AMD EPYC), summing to 3.3 min.", "BoltzTraP2, band interpolation and Boltzmann transport, 3 runs (6 atoms, 3 bands): from 6 s (163 irreducible k-points) to 9 s (1,166 irreducible k-points) on 4 vCPUs (Intel Xeon), summing to 21 s.", "BoltzTraP2, band interpolation and Boltzmann transport (6 atoms, 3 bands, 3,271 irreducible k-points): 26 s on 32 vCPUs (AMD EPYC).", "Together these used 70 vCPU-minutes."]}}